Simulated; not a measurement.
{"formula": "Lu5Tc2O12", "space_group": "C2/m", "property": "orbital make-up of the electronic states", "method": {"name": "r²SCAN, with Löwdin's projections of the states", "program": "our DFT code", "known_error": "In our tests on 61 crystals, our DFT code and VASP agreed within 0.05 eV on a centre and 1 point on a share nine times in ten, but another choice of orbitals often changes a share by 10 to 60% of itself, and typically moves a centre by 0.1 eV, or by 0.3 for an early metal's d and 0.7 for a metal's p."}, "notes": ["Our DFT code projects the states on free atoms' orbitals, made orthogonal by Löwdin's method, and our own script averages over energy, so counts and shares are approximate.", "A shell's centre is the mean energy of the middle 80% of its filled states, over all its element's atoms, and its marks are the means around their 10% and 90% points. Its count includes its share of the bonds, so a formally empty shell has one too.", "What a shell has below the lowest energy that is counted, as in the 2s bands of N, O and F, is left out, so its count can be short.", "Energies are from the valence-band top, and states are counted down to −12 eV. A shell may have gaps between its marks, so its centre is a mean and needn't be a level. Weight in a distant band can pull a mark far out, and the centre too.", "The shares of the highest filled and the lowest empty state are means over any states that are degenerate with them. Those within 0.3 eV can differ, since a flatter band nearby can outweigh that state.", "The rest of the states lies in shells that aren't named, such as most elements' outer s, or in no orbital, as between the atoms. Most metals' empty p shells aren't projected on, so their neighbours' counts and shares take in part of that weight.", "The d shell of Lu is wide enough to take in part of the neighbours' states, so its weight in the filled states can be too high.", "r²SCAN puts Lu's filled 4f levels too high, so their centre is too shallow.", "These states are calculated without spin–orbit coupling, which would split Lu 4f.", "The remaining notes are on the crystal's structure and ground state.", "r²SCAN can choose the wrong magnetic order, or give one to a crystal that really has none."], "caution": "The crystal's structure or ground state is in some doubt; see the notes after the results.", "values": {"filled_shells": {"Lu 5d": {"electrons_per_atom": 1.2, "centre_eV": -3.79, "lower_mark_eV": -6.0, "upper_mark_eV": -1.9}, "Lu 4f": {"electrons_per_atom": 14.0, "centre_eV": -2.82, "lower_mark_eV": -3.3, "upper_mark_eV": -2.3}, "Tc 4d": {"electrons_per_atom": 4.7, "centre_eV": -4.37, "lower_mark_eV": -7.0, "upper_mark_eV": -0.3}, "O 2p": {"electrons_per_atom": 4.9, "centre_eV": -3.58, "lower_mark_eV": -6.1, "upper_mark_eV": -1.6}}, "shares_within_0.3_eV_of_the_valence_band_top_percent": {"Tc 4d": 52, "O 2p": 41, "Lu 5d": 3, "Lu 4f": 1, "the rest": 2}, "shares_within_0.3_eV_of_the_conduction_band_bottom_percent": {"Tc 4d": 60, "O 2p": 34, "Lu 5d": 3, "Lu 4f": 1, "the rest": 2}, "shares_of_the_highest_filled_state_percent": {"Tc 4d": 56, "O 2p": 39, "Lu 5d": 2, "Lu 4f": 1, "the rest": 2}, "shares_of_the_lowest_empty_state_percent": {"Tc 4d": 62, "O 2p": 30, "Lu 5d": 3, "Lu 4f": 1, "the rest": 2}, "other_spins_edge_below_the_valence_band_top_eV": 0.07, "other_spins_edge_above_the_conduction_band_bottom_eV": 0.45, "top_and_bottom_have_opposite_spins": true}, "structure": {"cell": {"a": 12.114, "b": 5.598, "c": 7.311, "beta": 107.83}, "sites": [["Lu", "2a", 0, 0, 0], ["Lu", "4i", 0.3026, 0, 0.1403], ["Lu", "4i", 0.314, 0, 0.6766], ["Tc", "4h", 0, 0.2195, 0.5], ["O", "4i", 0.0025, 0, 0.2954], ["O", "4i", 0.4992, 0, 0.3176], ["O", "8j", 0.1529, 0.252, 0.072], ["O", "8j", 0.1668, 0.2539, 0.5867]], "relaxed_in": "r²SCAN", "starting_structure": "a guess, made by putting other elements into another crystal's structure, and relaxing or resizing it with learned potentials"}, "ground_state": {"method": "r²SCAN", "program": "our DFT code", "energy_above_hull_meV_per_atom": 0, "magnetic_order": "ferrimagnetic"}, "notes_on_the_results": {"notes": ["The remaining notes are on the crystal's structure and ground state.", "In its magnetic order, a distortion shifts atoms by up to 0.04 Å, which is averaged out in the structure that is given.", "Without a U, the gap in r²SCAN of a compound with moments on an open d shell can be several times too narrow."]}, "run_times": {"this_property": ["Our DFT code, r²SCAN single point with density of states (19 atoms, 180 k-points, 968-point k-mesh for the density of states, spin-polarised): 4.5 min on 16 vCPUs (Intel Xeon)."]}}